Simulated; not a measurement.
{"series": "Guests between the atoms in Bi3SbTe6 (R-3m)", "what_changes": "the guest", "about": "These values are gathered from the members' own records, and the series may have further members that aren't given here. A pair of members is compared in the methods that have both. The methods disagree on it if two put it in opposite orders, each by more than any stated margin, and it's otherwise too close to tell if one is within that margin. Signs are counted likewise. A percentage is null where the mean size is within the margin. Agreement between methods doesn't show that they're right.", "quantities": [{"quantity": "the donor level, at which it stops being positive, in eV below the conduction-band bottom", "methods_and_checks": ["Each member is one guest atom in a supercell at one k-point, corrected for the cell's size, and usually by a larger cell in r²SCAN, which in narrow gaps has four. With VASP its structures were searched for in PBEsol and relaxed in r²SCAN, with rVV10 where that is named. The hybrids HSE06 and DD-RSH-CAM, in our DFT code, start mainly from those and from each other's, and r²SCAN's levels are set against HSE06's band edges, so the three aren't independent. Spin–orbit coupling is left out. Where an element has several sites, members may be on different ones. A value that isn't settled is left out, and the members' own records have further doubts. On 104 measured levels r²SCAN was 14% of the gap off on average, which passed our mark. It missed on 3d metals on a site and in Ge. On 105 measured levels HSE06 was 13% of the gap off on average, which passed our mark. It missed on 3d metals on a site, on interstitials and in Ge. On 98 measured levels DD-RSH-CAM was 16% of the gap off on average, which passed our mark. It missed on 3d metals on a site, on interstitials, in Ge, on single acceptors, on interstitial hydrogen and on 3d metals. The tests of the method as it's run here weren't blind: the calculation, and our rules for which values count, were refined after results on those cases had been seen, though nothing was fitted to them. In earlier blind tests against measurement, all three passed our mark on hydrogen and missed it on single donors, and r²SCAN passed it on 3d metals and missed it on single acceptors. A level in the gap is never negative, so the tally of signs says nothing here."], "members": [{"member": "H", "note": "It is (+1/−1) in each method.", "r²SCAN+rVV10": 0.24, "HSE06": 0.24, "DD-RSH-CAM": 0.19}, {"member": "Li", "note": "A hydrogen-like model gives it in each method.", "r²SCAN+rVV10": 0.0, "HSE06": 0.0, "DD-RSH-CAM": 0.0}, {"member": "B", "note": "A hydrogen-like model gives it in each method.", "r²SCAN+rVV10": 0.0, "HSE06": 0.0, "DD-RSH-CAM": 0.0}, {"member": "C", "note": "It is (+1/−2) in HSE06 and DD-RSH-CAM.", "r²SCAN+rVV10": 0.54, "HSE06": 0.47, "DD-RSH-CAM": 0.44}, {"member": "N", "note": "None is counted, though there may be one, in each method."}, {"member": "O", "note": "None was found in each method."}, {"member": "F", "note": "It is (+1/−1) in each method.", "r²SCAN+rVV10": 0.65, "HSE06": 0.57, "DD-RSH-CAM": 0.54}, {"member": "Na", "note": "A hydrogen-like model gives it in each method.", "r²SCAN+rVV10": 0.0, "HSE06": 0.0, "DD-RSH-CAM": 0.0}, {"member": "Mg", "note": "A hydrogen-like model gives it in each method.", "r²SCAN+rVV10": 0.0, "HSE06": 0.0, "DD-RSH-CAM": 0.0}, {"member": "Al", "note": "None is counted, though there may be one, in r²SCAN+rVV10. It isn't settled in HSE06 and DD-RSH-CAM."}, {"member": "Si", "note": "A hydrogen-like model gives it in each method.", "r²SCAN+rVV10": 0.0, "HSE06": 0.0, "DD-RSH-CAM": 0.0}, {"member": "P", "note": "It is (+1/−1) in r²SCAN+rVV10. It is (+3/−1) in HSE06 and DD-RSH-CAM.", "r²SCAN+rVV10": 0.34, "HSE06": 0.33, "DD-RSH-CAM": 0.3}, {"member": "Ar", "note": "It is (+4/0) in HSE06. None was found in r²SCAN+rVV10 and DD-RSH-CAM. Its charges are probably the host's.", "HSE06": 0.69}, {"member": "K", "note": "A hydrogen-like model gives it in each method.", "r²SCAN+rVV10": 0.0, "HSE06": 0.0, "DD-RSH-CAM": 0.0}, {"member": "Ti", "note": "None is counted, though there may be one, in r²SCAN+rVV10. It isn't settled in HSE06 and DD-RSH-CAM."}, {"member": "Mn", "note": "None is counted, though there may be one, in r²SCAN+rVV10. It isn't settled in HSE06 and DD-RSH-CAM."}, {"member": "Ni", "note": "It is (+2/0) in r²SCAN+rVV10. It isn't settled in HSE06 and DD-RSH-CAM.", "r²SCAN+rVV10": 0.49}, {"member": "Cu", "note": "A hydrogen-like model gives it in each method.", "r²SCAN+rVV10": 0.0, "HSE06": 0.0, "DD-RSH-CAM": 0.0}, {"member": "Zn", "note": "It is (+2/0) in each method.", "r²SCAN+rVV10": 0.21, "HSE06": 0.2, "DD-RSH-CAM": 0.16}, {"member": "As", "note": "It is (+1/−1) in each method.", "r²SCAN+rVV10": 0.26, "HSE06": 0.28, "DD-RSH-CAM": 0.22}, {"member": "Mo", "note": "It is (+2/0) in DD-RSH-CAM.", "r²SCAN+rVV10": 0.08, "HSE06": 0.0, "DD-RSH-CAM": 0.02}, {"member": "Ru", "note": "It is (+2/0) in DD-RSH-CAM.", "r²SCAN+rVV10": 0.26, "HSE06": 0.26, "DD-RSH-CAM": 0.3}, {"member": "Pd", "note": "None is counted, though there may be one, in each method."}, {"member": "Ag", "note": "A hydrogen-like model gives it in each method.", "r²SCAN+rVV10": 0.0, "HSE06": 0.0, "DD-RSH-CAM": 0.0}, {"member": "W", "r²SCAN+rVV10": 0.08, "HSE06": 0.01, "DD-RSH-CAM": 0.01}, {"member": "Pt", "note": "It is (+4/0) in r²SCAN+rVV10. It isn't settled in DD-RSH-CAM. It was also given starting structures that our other runs suggested, which other members may have lacked. At a charge of +4 it has taken one Sb's site in r²SCAN+rVV10, so the atom without a site is the host's.", "r²SCAN+rVV10": 0.64, "HSE06": 0.56}, {"member": "Au", "note": "It is (+1/−1) in r²SCAN+rVV10 and HSE06. A hydrogen-like model gives it in DD-RSH-CAM.", "r²SCAN+rVV10": 0.03, "HSE06": 0.03, "DD-RSH-CAM": 0.0}], "agreement": {"margin": 0.05, "all methods": {"on_each_member's_sign": {"agree": 8, "disagree": 0, "too_close_to_tell": 11}, "on_each_pair's_order": {"agree": 107, "disagree": 0, "too_close_to_tell": 64}}, "HSE06 against r²SCAN+rVV10": {"on_each_member's_sign": {"agree": 8, "disagree": 0, "too_close_to_tell": 11}, "on_each_pair's_order": {"agree": 108, "disagree": 0, "too_close_to_tell": 63}, "mean_difference": -0.02, "mean_absolute_difference_as_percent_of_the_mean_size": 12.6, "mean_absolute_difference_in_changes_between_members_as_percent_of_their_mean_size": 14.5}, "DD-RSH-CAM against r²SCAN+rVV10": {"on_each_member's_sign": {"agree": 7, "disagree": 0, "too_close_to_tell": 11}, "on_each_pair's_order": {"agree": 91, "disagree": 0, "too_close_to_tell": 62}, "mean_difference": -0.0283, "mean_absolute_difference_as_percent_of_the_mean_size": 21.9, "mean_absolute_difference_in_changes_between_members_as_percent_of_their_mean_size": 21.3}}}, {"quantity": "the acceptor level, at which it turns negative, in eV above the valence-band top", "methods_and_checks": ["Each member is one guest atom in a supercell at one k-point, corrected for the cell's size, and usually by a larger cell in r²SCAN, which in narrow gaps has four. With VASP its structures were searched for in PBEsol and relaxed in r²SCAN, with rVV10 where that is named. The hybrids HSE06 and DD-RSH-CAM, in our DFT code, start mainly from those and from each other's, and r²SCAN's levels are set against HSE06's band edges, so the three aren't independent. Spin–orbit coupling is left out. Where an element has several sites, members may be on different ones. A value that isn't settled is left out, and the members' own records have further doubts. On 104 measured levels r²SCAN was 14% of the gap off on average, which passed our mark. It missed on 3d metals on a site and in Ge. On 105 measured levels HSE06 was 13% of the gap off on average, which passed our mark. It missed on 3d metals on a site, on interstitials and in Ge. On 98 measured levels DD-RSH-CAM was 16% of the gap off on average, which passed our mark. It missed on 3d metals on a site, on interstitials, in Ge, on single acceptors, on interstitial hydrogen and on 3d metals. The tests of the method as it's run here weren't blind: the calculation, and our rules for which values count, were refined after results on those cases had been seen, though nothing was fitted to them. In earlier blind tests against measurement, all three passed our mark on hydrogen and missed it on single donors, and r²SCAN passed it on 3d metals and missed it on single acceptors. A level in the gap is never negative, so the tally of signs says nothing here."], "members": [{"member": "H", "note": "It is (+1/−1) in each method.", "r²SCAN+rVV10": 0.46, "HSE06": 0.48, "DD-RSH-CAM": 0.37}, {"member": "Li", "note": "None was found in each method."}, {"member": "B", "note": "None is counted, though there may be one, in each method."}, {"member": "C", "note": "It is (0/−2) in r²SCAN+rVV10. It is (+1/−2) in HSE06 and DD-RSH-CAM.", "r²SCAN+rVV10": 0.25, "HSE06": 0.25, "DD-RSH-CAM": 0.13}, {"member": "O", "note": "It is (0/−2) in each method.", "r²SCAN+rVV10": 0.45, "HSE06": 0.52, "DD-RSH-CAM": 0.41}, {"member": "F", "note": "It is (+1/−1) in each method.", "r²SCAN+rVV10": 0.05, "HSE06": 0.15, "DD-RSH-CAM": 0.02}, {"member": "Na", "note": "None was found in each method."}, {"member": "Mg", "note": "None is counted, though there may be one, in each method."}, {"member": "Al", "note": "None is counted, though there may be one, in r²SCAN+rVV10. It isn't settled in HSE06 and DD-RSH-CAM."}, {"member": "Si", "note": "None is counted, though there may be one, in each method."}, {"member": "P", "note": "It is (+1/−1) in r²SCAN+rVV10. It is (+3/−1) in HSE06 and DD-RSH-CAM.", "r²SCAN+rVV10": 0.36, "HSE06": 0.39, "DD-RSH-CAM": 0.26}, {"member": "Ar", "note": "None was found in r²SCAN+rVV10 and DD-RSH-CAM. None is counted, though there may be one, in HSE06. Its charges are probably the host's."}, {"member": "K", "note": "None was found in each method."}, {"member": "Ti", "note": "None is counted, though there may be one, in r²SCAN+rVV10. It isn't settled in HSE06 and DD-RSH-CAM."}, {"member": "Cr", "note": "None is counted, though there may be one, in each method."}, {"member": "Mn", "note": "None is counted, though there may be one, in r²SCAN+rVV10. It isn't settled in HSE06 and DD-RSH-CAM."}, {"member": "Fe", "note": "None is counted, though there may be one, in r²SCAN+rVV10 and HSE06. It isn't settled in DD-RSH-CAM."}, {"member": "Ni", "note": "None is counted, though there may be one, in r²SCAN+rVV10 and HSE06. It isn't settled in DD-RSH-CAM."}, {"member": "Cu", "note": "None was found in each method."}, {"member": "Zn", "note": "None is counted, though there may be one, in each method."}, {"member": "As", "note": "It is (+1/−1) in each method.", "r²SCAN+rVV10": 0.44, "HSE06": 0.44, "DD-RSH-CAM": 0.34}, {"member": "Mo", "note": "None was found in r²SCAN+rVV10 and HSE06. None is counted, though there may be one, in DD-RSH-CAM."}, {"member": "Ru", "note": "It is (0/−2) in r²SCAN+rVV10. None was found in HSE06. None is counted, though there may be one, in DD-RSH-CAM.", "r²SCAN+rVV10": 0.65}, {"member": "Pd", "note": "None is counted, though there may be one, in each method."}, {"member": "Ag", "note": "None was found in each method."}, {"member": "Ta", "note": "None is counted, though there may be one, in each method."}, {"member": "W", "note": "None was found in each method."}, {"member": "Pt", "note": "None is counted, though there may be one, in r²SCAN+rVV10 and HSE06. It isn't settled in DD-RSH-CAM. It was also given starting structures that our other runs suggested, which other members may have lacked. At a charge of +4 it has taken one Sb's site in r²SCAN+rVV10, so the atom without a site is the host's."}, {"member": "Au", "note": "It is (+1/−1) in r²SCAN+rVV10 and HSE06. None was found in DD-RSH-CAM.", "r²SCAN+rVV10": 0.67, "HSE06": 0.69}], "agreement": {"margin": 0.05, "all methods": {"on_each_member's_sign": {"agree": 6, "disagree": 0, "too_close_to_tell": 1}, "on_each_pair's_order": {"agree": 17, "disagree": 0, "too_close_to_tell": 4}}, "HSE06 against r²SCAN+rVV10": {"on_each_member's_sign": {"agree": 6, "disagree": 0, "too_close_to_tell": 1}, "on_each_pair's_order": {"agree": 17, "disagree": 0, "too_close_to_tell": 4}, "mean_difference": 0.0343, "mean_absolute_difference_as_percent_of_the_mean_size": 9.0, "mean_absolute_difference_in_changes_between_members_as_percent_of_their_mean_size": 19.0}, "DD-RSH-CAM against r²SCAN+rVV10": {"on_each_member's_sign": {"agree": 5, "disagree": 0, "too_close_to_tell": 1}, "on_each_pair's_order": {"agree": 12, "disagree": 0, "too_close_to_tell": 3}, "mean_difference": -0.08, "mean_absolute_difference_as_percent_of_the_mean_size": 23.9, "mean_absolute_difference_in_changes_between_members_as_percent_of_their_mean_size": 23.4}}}, {"quantity": "formation energy from the elements at 0 K, with the Fermi level in mid-gap, in eV", "methods_and_checks": ["The guest comes from its element at 0 K, and any atom that it replaces returns to its own, so no compound limits their chemical potentials. The Fermi level is in the middle of HSE06's gap, and each method has its own lowest charge there. The elements have r²SCAN's structures and magnetic orders in each method, but for weak moments and moves worth under 0.05 eV, and any change that r²SCAN found in a larger supercell is added in each. Unless it's noted otherwise, the r²SCAN and rev-vdW-DF2 values are VASP's, shifted by our DFT code's difference from it on single points in r²SCAN. The HSE06 value comes from the same code and supercells as its levels, with no dispersion forces. The rev-vdW-DF2 value comes from single points in VASP on r²SCAN's structures and spins, at each charge within 0.5 eV of the lowest in r²SCAN. HSE06's and rev-vdW-DF2's formation energies haven't been checked against measurements."], "members": [{"member": "H", "r²SCAN+rVV10": 0.82, "HSE06": 0.81, "rev-vdW-DF2": 0.87}, {"member": "Li", "r²SCAN+rVV10": -1.35, "HSE06": -1.35, "rev-vdW-DF2": -1.22}, {"member": "B", "note": "The charge in mid-gap is +1 in r²SCAN+rVV10, +3 in HSE06, +1 in rev-vdW-DF2.", "r²SCAN+rVV10": 2.14, "HSE06": 2.01, "rev-vdW-DF2": 2.26}, {"member": "C", "r²SCAN+rVV10": 4.1, "HSE06": 4.22, "rev-vdW-DF2": 3.99}, {"member": "N", "r²SCAN+rVV10": 2.36, "rev-vdW-DF2": 2.27}, {"member": "O", "r²SCAN+rVV10": -0.75, "HSE06": -0.46, "rev-vdW-DF2": -0.78}, {"member": "F", "r²SCAN+rVV10": -2.44, "HSE06": -2.07, "rev-vdW-DF2": -2.32}, {"member": "Na", "r²SCAN+rVV10": -1.18, "HSE06": -1.04, "rev-vdW-DF2": -0.87}, {"member": "Mg", "r²SCAN+rVV10": -1.04, "HSE06": -1.06, "rev-vdW-DF2": -0.83}, {"member": "Al", "r²SCAN+rVV10": 0.04, "rev-vdW-DF2": 0.23}, {"member": "Si", "note": "The charge in mid-gap is +2 in r²SCAN+rVV10, +4 in HSE06, +2 in rev-vdW-DF2.", "r²SCAN+rVV10": 1.62, "HSE06": 1.43, "rev-vdW-DF2": 1.41}, {"member": "P", "note": "The charge in mid-gap is +1 in r²SCAN+rVV10, +3 in HSE06, +1 in rev-vdW-DF2.", "r²SCAN+rVV10": 2.08, "HSE06": 1.98, "rev-vdW-DF2": 1.94}, {"member": "Ar", "note": "Its charges are probably the host's.", "r²SCAN+rVV10": 1.86, "HSE06": 2.1, "rev-vdW-DF2": 1.93}, {"member": "K", "r²SCAN+rVV10": -0.78, "HSE06": -0.53, "rev-vdW-DF2": -0.48}, {"member": "Ti", "r²SCAN+rVV10": -0.51, "rev-vdW-DF2": -0.01}, {"member": "Cr", "r²SCAN+rVV10": 0.37, "rev-vdW-DF2": 0.96}, {"member": "Mn", "r²SCAN+rVV10": -0.32, "rev-vdW-DF2": 0.49}, {"member": "Fe", "note": "The charge in mid-gap is +1 in r²SCAN+rVV10, +2 in HSE06, +1 in rev-vdW-DF2. HSE06's value rests on elemental Fe, and a hybrid is poorly suited to a magnetic metal.", "r²SCAN+rVV10": 1.18, "HSE06": 0.26, "rev-vdW-DF2": 1.4}, {"member": "Ni", "r²SCAN+rVV10": 0.8, "rev-vdW-DF2": 0.65}, {"member": "Cu", "r²SCAN+rVV10": 0.52, "HSE06": 0.22, "rev-vdW-DF2": 0.52}, {"member": "Zn", "r²SCAN+rVV10": 0.1, "HSE06": -0.09, "rev-vdW-DF2": 0.23}, {"member": "As", "r²SCAN+rVV10": 1.74, "HSE06": 1.7, "rev-vdW-DF2": 1.56}, {"member": "Mo", "note": "The charge in mid-gap is +3 in r²SCAN+rVV10, +3 in HSE06, +2 in rev-vdW-DF2. HSE06's value rests on elemental Mo, and a hybrid is poorly suited to a metal with partly filled d bands.", "r²SCAN+rVV10": 1.72, "HSE06": 1.45, "rev-vdW-DF2": 2.12}, {"member": "Ru", "note": "HSE06's value rests on elemental Ru, and a hybrid is poorly suited to a metal with partly filled d bands.", "r²SCAN+rVV10": 1.62, "HSE06": 1.1, "rev-vdW-DF2": 1.69}, {"member": "Pd", "note": "HSE06's value rests on elemental Pd, and a hybrid is poorly suited to a metal with partly filled d bands.", "r²SCAN+rVV10": 0.24, "HSE06": -0.15, "rev-vdW-DF2": 0.16}, {"member": "Ag", "r²SCAN+rVV10": 0.37, "HSE06": 0.22, "rev-vdW-DF2": 0.42}, {"member": "Ta", "note": "HSE06's value rests on elemental Ta, and a hybrid is poorly suited to a metal with partly filled d bands.", "r²SCAN+rVV10": 1.63, "HSE06": 1.45, "rev-vdW-DF2": 1.73}, {"member": "W", "note": "The charge in mid-gap is +2 in r²SCAN+rVV10, +3 in HSE06, +2 in rev-vdW-DF2. HSE06's value rests on elemental W, and a hybrid is poorly suited to a metal with partly filled d bands.", "r²SCAN+rVV10": 2.9, "HSE06": 2.65, "rev-vdW-DF2": 3.02}, {"member": "Pt", "note": "HSE06's value rests on elemental Pt, and a hybrid is poorly suited to a metal with partly filled d bands. It was also given starting structures that our other runs suggested, which other members may have lacked. At a charge of +4 it has taken one Sb's site in r²SCAN+rVV10, so the atom without a site is the host's.", "r²SCAN+rVV10": 0.78, "HSE06": 0.42, "rev-vdW-DF2": 0.73}, {"member": "Au", "r²SCAN+rVV10": 0.86, "HSE06": 0.69, "rev-vdW-DF2": 0.82}], "agreement": {"margin": 0.1, "all methods": {"on_each_member's_sign": {"agree": 25, "disagree": 2, "too_close_to_tell": 3}, "on_each_pair's_order": {"agree": 389, "disagree": 17, "too_close_to_tell": 29}}, "rev-vdW-DF2 against r²SCAN+rVV10": {"on_each_member's_sign": {"agree": 26, "disagree": 1, "too_close_to_tell": 3}, "on_each_pair's_order": {"agree": 395, "disagree": 11, "too_close_to_tell": 29}, "mean_difference": 0.114, "mean_absolute_difference_as_percent_of_the_mean_size": 14.6, "mean_absolute_difference_in_changes_between_members_as_percent_of_their_mean_size": 15.8}, "HSE06 against r²SCAN+rVV10": {"on_each_member's_sign": {"agree": 22, "disagree": 1, "too_close_to_tell": 1}, "on_each_pair's_order": {"agree": 254, "disagree": 4, "too_close_to_tell": 18}, "mean_difference": -0.116, "mean_absolute_difference_as_percent_of_the_mean_size": 16.6, "mean_absolute_difference_in_changes_between_members_as_percent_of_their_mean_size": 18.4}}}, {"quantity": "its charge with the Fermi level in mid-gap", "methods_and_checks": ["Each member is one guest atom in a supercell at one k-point, corrected for the cell's size, and usually by a larger cell in r²SCAN, which in narrow gaps has four. With VASP its structures were searched for in PBEsol and relaxed in r²SCAN, with rVV10 where that is named. The hybrids HSE06 and DD-RSH-CAM, in our DFT code, start mainly from those and from each other's, and r²SCAN's levels are set against HSE06's band edges, so the three aren't independent. Spin–orbit coupling is left out. Where an element has several sites, members may be on different ones. A value that isn't settled is left out, and the members' own records have further doubts. On 104 measured levels r²SCAN was 14% of the gap off on average, which passed our mark. It missed on 3d metals on a site and in Ge. On 105 measured levels HSE06 was 13% of the gap off on average, which passed our mark. It missed on 3d metals on a site, on interstitials and in Ge. On 98 measured levels DD-RSH-CAM was 16% of the gap off on average, which passed our mark. It missed on 3d metals on a site, on interstitials, in Ge, on single acceptors, on interstitial hydrogen and on 3d metals. The tests of the method as it's run here weren't blind: the calculation, and our rules for which values count, were refined after results on those cases had been seen, though nothing was fitted to them. In earlier blind tests against measurement, all three passed our mark on hydrogen and missed it on single donors, and r²SCAN passed it on 3d metals and missed it on single acceptors. In the tallies, a charge of 0 or two equal charges count as too close to tell."], "members": [{"member": "H", "r²SCAN+rVV10": 1.0, "HSE06": 1.0, "DD-RSH-CAM": 1.0}, {"member": "Li", "r²SCAN+rVV10": 1.0, "HSE06": 1.0, "DD-RSH-CAM": 1.0}, {"member": "B", "r²SCAN+rVV10": 1.0, "HSE06": 3.0, "DD-RSH-CAM": 1.0}, {"member": "C", "r²SCAN+rVV10": -2.0, "HSE06": -2.0, "DD-RSH-CAM": -2.0}, {"member": "N", "r²SCAN+rVV10": -1.0}, {"member": "O", "r²SCAN+rVV10": 0.0, "HSE06": 0.0, "DD-RSH-CAM": 0.0}, {"member": "F", "r²SCAN+rVV10": -1.0, "HSE06": -1.0, "DD-RSH-CAM": -1.0}, {"member": "Na", "r²SCAN+rVV10": 1.0, "HSE06": 1.0, "DD-RSH-CAM": 1.0}, {"member": "Mg", "r²SCAN+rVV10": 2.0, "HSE06": 2.0, "DD-RSH-CAM": 2.0}, {"member": "Al", "r²SCAN+rVV10": 3.0}, {"member": "Si", "r²SCAN+rVV10": 2.0, "HSE06": 4.0, "DD-RSH-CAM": 2.0}, {"member": "P", "r²SCAN+rVV10": 1.0, "HSE06": 3.0, "DD-RSH-CAM": -1.0}, {"member": "Ar", "note": "Its charges are probably the host's.", "r²SCAN+rVV10": 0.0, "HSE06": 0.0, "DD-RSH-CAM": 0.0}, {"member": "K", "r²SCAN+rVV10": 1.0, "HSE06": 1.0, "DD-RSH-CAM": 1.0}, {"member": "Ti", "r²SCAN+rVV10": 2.0}, {"member": "Cr", "r²SCAN+rVV10": 1.0, "DD-RSH-CAM": 2.0}, {"member": "Mn", "r²SCAN+rVV10": 2.0}, {"member": "Fe", "r²SCAN+rVV10": 2.0, "HSE06": 2.0}, {"member": "Ni", "r²SCAN+rVV10": 0.0}, {"member": "Cu", "r²SCAN+rVV10": 1.0, "HSE06": 1.0, "DD-RSH-CAM": 1.0}, {"member": "Zn", "r²SCAN+rVV10": 2.0, "HSE06": 2.0, "DD-RSH-CAM": 2.0}, {"member": "As", "r²SCAN+rVV10": 3.0, "HSE06": 3.0, "DD-RSH-CAM": 3.0}, {"member": "Mo", "r²SCAN+rVV10": 3.0, "HSE06": 3.0, "DD-RSH-CAM": 3.0}, {"member": "Ru", "r²SCAN+rVV10": 2.0, "HSE06": 2.0, "DD-RSH-CAM": 0.0}, {"member": "Pd", "r²SCAN+rVV10": 0.0, "HSE06": 0.0, "DD-RSH-CAM": 0.0}, {"member": "Ag", "r²SCAN+rVV10": 1.0, "HSE06": 1.0, "DD-RSH-CAM": 1.0}, {"member": "Ta", "r²SCAN+rVV10": 3.0, "HSE06": 3.0}, {"member": "W", "r²SCAN+rVV10": 2.0, "HSE06": 3.0, "DD-RSH-CAM": 3.0}, {"member": "Pt", "note": "It was also given starting structures that our other runs suggested, which other members may have lacked. At a charge of +4 it has taken one Sb's site in r²SCAN+rVV10, so the atom without a site is the host's.", "r²SCAN+rVV10": 0.0, "HSE06": 0.0}, {"member": "Au", "r²SCAN+rVV10": 1.0, "HSE06": 1.0, "DD-RSH-CAM": 1.0}], "agreement": {"all methods": {"on_each_member's_sign": {"agree": 19, "disagree": 1, "too_close_to_tell": 5}, "on_each_pair's_order": {"agree": 188, "disagree": 30, "too_close_to_tell": 79}}, "HSE06 against r²SCAN+rVV10": {"on_each_member's_sign": {"agree": 20, "disagree": 0, "too_close_to_tell": 4}, "on_each_pair's_order": {"agree": 194, "disagree": 11, "too_close_to_tell": 71}, "mean_difference": 0.292, "mean_absolute_difference_as_percent_of_the_mean_size": 21.2, "mean_absolute_difference_in_changes_between_members_as_percent_of_their_mean_size": 38.3}, "DD-RSH-CAM against r²SCAN+rVV10": {"on_each_member's_sign": {"agree": 17, "disagree": 1, "too_close_to_tell": 4}, "on_each_pair's_order": {"agree": 151, "disagree": 12, "too_close_to_tell": 68}, "mean_difference": -0.0909, "mean_absolute_difference_as_percent_of_the_mean_size": 20.7, "mean_absolute_difference_in_changes_between_members_as_percent_of_their_mean_size": 41.2}}}, {"quantity": "the distance from the guest to its nearest atom at that charge, in Å", "methods_and_checks": ["It is VASP's, in the first supercell, after a search in PBEsol, and wasn't checked against measurement. Each functional relaxes from the last one's structure, and stops once it's predicted to gain under 8 meV more (16 in r²SCAN, after its first step), so distances may be a few hundredths of an Å off its own minimum, or still the last one's."], "members": [{"member": "H", "r²SCAN+rVV10": 1.77}, {"member": "Li", "r²SCAN+rVV10": 2.9}, {"member": "B", "r²SCAN+rVV10": 2.31}, {"member": "C", "r²SCAN+rVV10": 2.11}, {"member": "N", "r²SCAN+rVV10": 2.07}, {"member": "O", "r²SCAN+rVV10": 2.0}, {"member": "F", "r²SCAN+rVV10": 2.51}, {"member": "Na", "r²SCAN+rVV10": 3.01}, {"member": "Mg", "r²SCAN+rVV10": 2.91}, {"member": "Al", "r²SCAN+rVV10": 2.57}, {"member": "Si", "r²SCAN+rVV10": 2.84}, {"member": "P"}, {"member": "Ar", "note": "Its charges are probably the host's.", "r²SCAN+rVV10": 3.14}, {"member": "K", "r²SCAN+rVV10": 3.12}, {"member": "Ti", "r²SCAN+rVV10": 2.86}, {"member": "Cr", "r²SCAN+rVV10": 2.87}, {"member": "Mn", "r²SCAN+rVV10": 2.87}, {"member": "Fe", "r²SCAN+rVV10": 2.81}, {"member": "Ni", "r²SCAN+rVV10": 2.46}, {"member": "Cu", "r²SCAN+rVV10": 2.58}, {"member": "Zn", "r²SCAN+rVV10": 2.59}, {"member": "As", "r²SCAN+rVV10": 2.87}, {"member": "Mo", "r²SCAN+rVV10": 2.84}, {"member": "Ru", "r²SCAN+rVV10": 2.75}, {"member": "Pd", "r²SCAN+rVV10": 2.82}, {"member": "Ag", "r²SCAN+rVV10": 2.91}, {"member": "Ta", "r²SCAN+rVV10": 2.69}, {"member": "W", "r²SCAN+rVV10": 2.74}, {"member": "Pt", "note": "It was also given starting structures that our other runs suggested, which other members may have lacked. At a charge of +4 it has taken one Sb's site in r²SCAN+rVV10, so the atom without a site is the host's.", "r²SCAN+rVV10": 2.57}, {"member": "Au", "r²SCAN+rVV10": 2.88}]}]}